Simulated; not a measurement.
{"property": "segregation of a dopant, solute or vacancy to a planar fault", "host": "GaAs", "host_structure": "zinc-blende", "fault": "antiphase boundary on (1 1 0)", "guest": "Ca on a site of Ga, at a charge of −1", "series": ["Guests on sites of Ga at the antiphase boundary on (1 1 0) in zinc-blende GaAs"], "definition": "A segregation energy is that of the cell with the guest at a site, less that with it at the reference, 9.1 Å from the fault's middle. A negative one means that the fault binds the guest. The two elements change places across the boundary, so that as built like atoms bond, as many of each. As the clean fault relaxed, its two sides moved 0.3 Å sideways from the ideal structure's. The cell has a uniform background of opposite charge, and no free carriers. The record is for this charge alone, which needn't be the stable one.", "method": "r²SCAN in VASP 6.6.1, with plane waves and PAW, in a fixed periodic cell of 216 sites, in which the faults lie 18 Å apart and the guest 11.3 Å from its images. The learned potential PET-MAD, which knows no charge, relaxed 20 starts, with the guest or its neighbours pushed off each site. r²SCAN relaxed every atom, from each ideal site, shaken and without symmetry. It took the PAW files As, Ga and Ca_sv, and our own optimiser moved the atoms. Any Bader charges are critic2's, on VASP's grid, and any moments are within the PAW spheres. The plane waves had a cutoff of 350 eV, with Gaussian smearing of 0.01 eV, and energies are taken to zero width. The k-mesh was 2×2×1, shifted off Γ. Each final structure was run with and without spin, unless it had closed shells and a gap of over 0.4 eV, and the lower state kept. HSE06 and PBEsol repeated the main sites as single points on r²SCAN's structures, at 350 and 350 eV. The structures were scaled by 1.002 for PBEsol, which brings the pure host to that functional's own volume. HSE06 began from r²SCAN's spin, at the one k-point (¼, ¼, ¼) and with a coarser grid for the orbitals, and its energies add r²SCAN's change from those to its own mesh and grid. There is no spin–orbit coupling, and no vibration or temperature. Neighbours are listed out to 3.00 Å, or to 1.22 times the nearest one's distance if that is more. The clean fault's and the perfect crystal's values are from smaller cells, with their own meshes and cutoffs. VASP's warning BRMIX is harmless where it comes from starting a charged cell with neutral atoms' densities.", "known_errors": "No segregation energy has been checked against a measurement. Wider or longer cells moved ten guests' energies by 0.003 eV (3%) on average, and at most by 0.019. A search with about three times the starts, and harder shakes, changed one of 32 cases drawn at random by over 0.01 eV: an interstitial H, by 0.08. None of those guests had a lone pair. Any checks and tests that are quoted were made in another program, our DFT code, on like cells. On 33 cases in semiconductors, the two programs' segregation energies differed on average by 0.005 eV (2%) in r²SCAN and 0.004 (2%) in HSE06, and at most by 0.04 of 1.5 eV.", "doubts": ["Some of these results are doubtful; see the notes after them."], "segregation_energy_on_the_site_nearest_the_fault's_middle_eV": {"r2SCAN": 0.918, "HSE06": 0.92, "PBEsol": 0.764}, "agreement": "The methods agree on the sign. They span 0.156, or 18% of their mean size.", "lowest_site_near_the_fault": {"height_ang": -3.02, "segregation_energy_eV": {"r2SCAN": -0.241, "HSE06": -0.235, "PBEsol": -0.241}}, "sites": [{"height_ang": -0.95, "segregation_energy_eV": {"r2SCAN": 0.918, "HSE06": 0.92, "PBEsol": 0.764}, "r2SCAN": {"without_the_guest": {"neighbours_ang": "1 Ga at 2.415, 1 As at 2.460, 2 As at 2.480"}, "neighbours_ang": "2 As at 2.713, 1 As at 2.720, 1 Ga at 2.770", "move_off_the_site_ang": 0.37, "bader_charge_e": 1.4, "gap_on_a_mesh_that_misses_the_band_edges_eV": 0.89}}, {"height_ang": -3.02, "segregation_energy_eV": {"r2SCAN": -0.241, "HSE06": -0.235, "PBEsol": -0.241}, "r2SCAN": {"without_the_guest": {"neighbours_ang": "2 As at 2.452, 1 As at 2.465, 1 As at 2.487"}, "neighbours_ang": "2 As at 2.738, 1 As at 2.743, 1 As at 2.749", "move_off_the_site_ang": 0.14, "bader_charge_e": 1.4, "gap_on_a_mesh_that_misses_the_band_edges_eV": 1.14}}, {"height_ang": -5.05, "segregation_energy_eV": {"r2SCAN": 0.009}, "r2SCAN": {"without_the_guest": {"neighbours_ang": "1 As at 2.446, 1 As at 2.451, 2 As at 2.456"}, "neighbours_ang": "4 As at 2.729", "move_off_the_site_ang": 0.09, "bader_charge_e": 1.4, "gap_on_a_mesh_that_misses_the_band_edges_eV": 1.16}}, {"height_ang": -7.03, "segregation_energy_eV": {"r2SCAN": -0.141}, "r2SCAN": {"without_the_guest": {"neighbours_ang": "2 As at 2.455, 2 As at 2.462"}, "neighbours_ang": "4 As at 2.743", "move_off_the_site_ang": 0.19, "bader_charge_e": 1.4, "gap_on_a_mesh_that_misses_the_band_edges_eV": 1.26}}, {"height_ang": 9.05, "role": "the reference", "stands_at_eV": 0.0, "r2SCAN": {"without_the_guest": {"neighbours_ang": "4 As at 2.454"}, "neighbours_ang": "4 As at 2.726", "move_off_the_site_ang": 0.06, "bader_charge_e": 1.4, "gap_on_a_mesh_that_misses_the_band_edges_eV": 1.28}}], "clean_fault_r2SCAN": {"energy_mJ_per_m2": 497, "expansion_along_the_normal_ang": 0.044, "volume_for_each_site_ang3": 22.86}, "perfect_crystal_r2SCAN": {"space_group": "F-43m (216)", "unstrained_cell_to_which_the_indices_refer": {"a_ang": 5.672, "b_ang": 5.672, "c_ang": 5.672, "alpha": 90.0, "beta": 90.0, "gamma": 90.0}, "bulk_modulus_at_fixed_shape_and_sites_GPa": 74, "unstrained_gap_on_its_own_denser_mesh_eV": 0.98}, "structures_r2SCAN": {"about": "The atoms are those nearest the guest, in Å from it, with z along the fault's normal.", "cell_ang": [[0.0, 11.344, 0.0], [-12.032, 0.0, 0.0], [0.0, 0.0, 36.183]], "at_a_height_of_-0.95_ang": ["Ca 0.000 0.000 0.000", "As -2.284 1.454 0.167", "As 2.300 1.434 0.166", "As 0.030 -1.754 -2.079", "Ga 0.027 -1.831 2.078", "Ga 0.029 -0.183 -3.901", "Ga -2.048 2.812 -1.842", "Ga 2.103 2.806 -1.838", "As -2.020 2.529 2.317", "As 2.071 2.527 2.313", "Ga -4.010 -0.251 0.277", "Ga 4.047 -0.249 0.275", "Ga -1.998 -3.022 -1.865", "Ga 2.056 -3.023 -1.864", "As 0.025 -0.523 4.230", "As -1.991 -3.280 2.292", "As -1.971 1.277 -3.804", "Ga 0.026 3.924 2.160", "As 2.042 -3.281 2.293", "As 2.028 1.277 -3.805", "As 0.028 4.136 -1.851"], "at_the_reference": ["Ca 0.000 0.000 0.000", "As 0.013 1.532 2.254", "As 0.012 1.533 -2.253", "As -2.161 -1.662 0.001", "As 2.172 -1.653 0.001", "Ga -4.003 -0.114 0.000", "Ga 4.020 -0.113 0.001", "Ga -2.007 2.825 2.081", "Ga -2.007 2.827 -2.080", "Ga 2.030 2.828 -2.079", "Ga 2.031 2.826 2.081", "Ga 0.010 -0.034 -4.072", "Ga 0.010 -0.036 4.072", "Ga -2.042 -2.963 -2.024", "Ga -2.042 -2.964 2.025", "Ga 2.063 -2.960 -2.020", "Ga 2.063 -2.961 2.022"]}, "notes_on_the_results": {"doubts": ["The two farthest sites differ by 0.141 eV, or 15% of the largest energy near the fault, so the reference is that uncertain."]}, "run_times": ["r²SCAN relaxation of the perfect crystal, in VASP (2 atoms): 119 s on 16 vCPUs (AMD EPYC).", "a search of a boundary's structures on the learned potential PET-MAD (36 atoms): 44 s on 16 vCPUs (AMD EPYC).", "r²SCAN relaxation of a fault, with single points of it and of the perfect crystal, in VASP (36 atoms): 2,932 s on 32 vCPUs (AMD EPYC).", "a search of a guest's sites and forms on the learned potential PET-MAD (216 atoms): 143 s on 16 vCPUs (AMD EPYC).", "r²SCAN runs of the wide cell without a guest, in VASP, 2 runs (216 atoms): 376 to 3,442 s each on 32 vCPUs (Intel Xeon).", "r²SCAN relaxation and single point of a guest at one site, in VASP, 5 runs (216 atoms): 2,433 to 4,528 s each on 32 vCPUs (AMD EPYC).", "HSE06 single points on r²SCAN's structures, in VASP, 3 runs (216 atoms): 2,916 to 4,502 s each on 32 vCPUs (AMD EPYC).", "PBEsol search for the perfect crystal's volume, in VASP (2 atoms): 22 s on 16 vCPUs (Intel Xeon).", "PBEsol single points on r²SCAN's structures, in VASP, 3 runs (216 atoms): 193 to 343 s each on 32 vCPUs (AMD EPYC)."]}